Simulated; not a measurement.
{"series": "Selective deposition: RuO₄ [ruthenium tetroxide] on a layer of each inhibitor on bare TiN(100)", "what_changes": "the inhibitor", "about": "These values are gathered from the members' own records, and the series may have further members that aren't given here. A pair of members is compared in the methods that have both. The methods disagree on it if two put it in opposite orders, each by more than any stated margin, and it's otherwise too close to tell if one is within that margin. Signs are counted likewise. A percentage is null where the mean size is within the margin. Agreement between methods doesn't show that they're right.", "quantities": [{"quantity": "the energy of the fastest reaction's top on the full layer, from the reactants, in eV", "methods_and_checks": ["Plane-wave PAW DFT on slabs in the DFT code. Learned potentials proposed the structures, r²SCAN+rVV10 converged them, and any other method is a single point on those. Energies have no zero-point terms. Each member has the fastest of its searched reactions, by transition-state theory at 250 °C and 10 Pa, so the sort can change along the series. A product can fall back until its by-product leaves, or until a further step uses it up, which is assumed to take a second. An H atom that splits off an arriving molecule on a metal is assumed not to return. The layer is one packing in a small periodic cell, on an ideal slab, and a missing molecule repeats in every cell. A real layer has a range of gaps, and boundaries and dirt, and can spread aside to make room. A co-reactant can also change it, as by hydrolysing a silane's remaining ligands. So these numbers don't say whether a real film grows. No barrier in a layer has been checked against a measurement. Forty cases on layers were searched again, from another seed and with twice the effort. In r²SCAN+rVV10, 76 bound states moved by 0.06 eV on average (5% of the binding), and three were lower by 0.2 to 0.9 eV. 126 reactions' tops moved by 0.15 eV (13% of their mean distance from the gas's level): 12 were lower by 0.2 to 1.3 eV, and 14 higher by 0.2 to 1.0. So the fastest rate at 250 °C moved over a hundredfold on 17 of 75 faces. Both searches share their potentials and their rules for sites, and can miss the same path. These are calculated steps on ideal slabs, and no forecast of whether or where a film grows, even where the methods agree. A rule that we built on such steps called 22 of 50 published cases of selective deposition rightly (44%), where always saying “no selectivity” gets 25."], "members": [{"member": "AcOH [acetic acid]", "note": "[C₂H₂O₂]H* + RuO₄ → [C₂H₂O₂]ORuO₂(OH)*, where the inhibitor's group is in square brackets.", "r²SCAN+rVV10": -0.13, "rev-vdW-DF2": 0.24, "optB88-vdW": 0.05}, {"member": "BuNH₂ [butylamine]", "note": "RuO₄ → RuO₃* + O*. Somewhere on its path inhibitors have moved across the face, with no barrier calculated for that. Somewhere on its path other bonds changed too, or an inhibitor was pushed up.", "r²SCAN+rVV10": -5.75, "rev-vdW-DF2": -4.45, "optB88-vdW": -4.72}, {"member": "BuSH [butanethiol]", "note": "[C₄H₉S]* + RuO₄ → [C₄H₉S]ORuO₃*, where the inhibitor's group is in square brackets. Its top is a constrained structure, and no saddle. Somewhere on its path other bonds changed too, or an inhibitor was pushed up.", "r²SCAN+rVV10": 0.54, "rev-vdW-DF2": 0.82, "optB88-vdW": 0.58}, {"member": "CF₃COOH [trifluoroacetic acid]", "note": "RuO₄ → RuO₃* + O*. Its top is a constrained structure, and no saddle. Somewhere on its path inhibitors have moved across the face, with no barrier calculated for that. Somewhere on its path other bonds changed too, or an inhibitor was pushed up.", "r²SCAN+rVV10": 1.11, "rev-vdW-DF2": 2.37, "optB88-vdW": 1.83}, {"member": "EtI [iodoethane]", "note": "No further reaction was searched, since in the learned potential the precursor reacts freely with the face itself. The products of scission of its Ru–O bond didn't keep their bonds as DFT relaxed them."}, {"member": "EtSH [ethanethiol]", "note": "RuO₄ → RuO₃* + O*. Its top is a constrained structure, and no saddle. Somewhere on its path inhibitors have moved across the face, with no barrier calculated for that. Somewhere on its path other bonds changed too, or an inhibitor was pushed up.", "r²SCAN+rVV10": -5.18, "rev-vdW-DF2": -3.98, "optB88-vdW": -4.42}, {"member": "Et₂S [diethyl sulfide]", "note": "RuO₄ → RuO₃* + O*. Somewhere on its path other bonds changed too, or an inhibitor was pushed up.", "r²SCAN+rVV10": -5.41, "rev-vdW-DF2": -4.42, "optB88-vdW": -4.86}, {"member": "HCOOH [formic acid]", "note": "[CO₂]H* + RuO₄ → [CO₂]ORuO₂(OH)*, where the inhibitor's group is in square brackets.", "r²SCAN+rVV10": -0.52, "rev-vdW-DF2": -0.11, "optB88-vdW": -0.23}, {"member": "HexSH [hexanethiol]", "note": "[C₆H₁₂S]H* + RuO₄ → [C₆H₁₂S]ORuO₂(OH)*, where the inhibitor's group is in square brackets. Its top is a constrained structure, and no saddle.", "rev-vdW-DF2": 1.09, "optB88-vdW": 0.91}, {"member": "Hhfac [hexafluoroacetylacetone (enol)]", "note": "[C₅HF₆O₂]* + RuO₄ → [C₅HF₆O₂]O₂RuO₂*, where the inhibitor's group is in square brackets.", "r²SCAN+rVV10": -0.37, "rev-vdW-DF2": 0.27, "optB88-vdW": 0.05}, {"member": "Hthd [2,2,6,6-tetramethyl-3,5-heptanedione (enol)]", "note": "RuO₄ → RuO₃* + O*. No top was located. Somewhere on its path other bonds changed too, or an inhibitor was pushed up."}, {"member": "IMe [1,3-dimethylimidazol-2-ylidene]", "note": "RuO₄ → RuO₃* + O*. Its top is a constrained structure, and no saddle. Somewhere on its path other bonds changed too, or an inhibitor was pushed up.", "r²SCAN+rVV10": -5.73, "rev-vdW-DF2": -4.47, "optB88-vdW": -4.97}, {"member": "MeSH [methanethiol]", "note": "RuO₄ → RuO₃* + O*. Its top is a constrained structure, and no saddle. Somewhere on its path other bonds changed too, or an inhibitor was pushed up.", "r²SCAN+rVV10": -5.28, "rev-vdW-DF2": -4.09, "optB88-vdW": -4.58}, {"member": "MeSO₃H [methanesulfonic acid]", "note": "[CH₂O₃S]H* + RuO₄ → [CH₂O₃S]ORuO₂(OH)*, where the inhibitor's group is in square brackets.", "r²SCAN+rVV10": 0.9, "rev-vdW-DF2": 0.99, "optB88-vdW": 0.89}, {"member": "OctPO₃H₂ [octylphosphonic acid]", "note": "[C₈H₁₇O₃P]H* + RuO₄ → [C₈H₁₇O₃P]RuO₃(OH)*, where the inhibitor's group is in square brackets. The single point of the reaction's top lies 0.06 eV below the run that made its structure, so the two are probably in different electronic states.", "r²SCAN+rVV10": -4.04, "rev-vdW-DF2": -2.75, "optB88-vdW": -3.25}, {"member": "OctSH [1-octanethiol]", "note": "[C₈H₁₇S]* + RuO₄ → [C₈H₁₇S]ORuO₃*, where the inhibitor's group is in square brackets. Its top is a constrained structure, and no saddle. Somewhere on its path other bonds changed too, or an inhibitor was pushed up.", "rev-vdW-DF2": 1.21, "optB88-vdW": 0.96}, {"member": "PhNMe₂ [N,N-dimethylaniline]", "note": "RuO₄ → RuO₃* + O*.", "r²SCAN+rVV10": -5.62, "rev-vdW-DF2": -4.3, "optB88-vdW": -4.79}, {"member": "PhSH [benzenethiol]", "note": "No further reaction was searched, since in the learned potential the precursor reacts freely with the face itself. The products of scission of its Ru–O bond didn't keep their bonds as DFT relaxed them."}, {"member": "Si(nBu)(OH)₃ [butyltrihydroxysilane]", "note": "[C₄H₁₀O₃Si]H* + RuO₄ → [C₄H₁₀O₃Si]ORuO₂(OH)*, where the inhibitor's group is in square brackets.", "r²SCAN+rVV10": 0.61, "rev-vdW-DF2": 0.7, "optB88-vdW": 0.6}, {"member": "Si(nPr)Cl₃ [trichloro(propyl)silane]", "note": "RuO₄ → RuO₃* + O*.", "r²SCAN+rVV10": -4.49, "rev-vdW-DF2": -3.51, "optB88-vdW": -3.91}, {"member": "SiMe₂(NMe₂)₂ [bis(dimethylamino)dimethylsilane]", "note": "RuO₄ → its products* (Ru–O parted). It's taken to have no barrier, which DFT didn't test."}, {"member": "SiMe₂(nOct)(NMe₂) [(dimethylamino)dimethyl(octyl)silane]", "note": "RuO₄ → RuO₃* + O*. Its top is a constrained structure, and no saddle. Somewhere on its path other bonds changed too, or an inhibitor was pushed up.", "r²SCAN+rVV10": -8.9, "rev-vdW-DF2": -7.32, "optB88-vdW": -7.74}, {"member": "SiPh(OMe)₃ [trimethoxy(phenyl)silane]", "note": "RuO₄ → its products* (Ru–O parted). It's taken to have no barrier, which DFT didn't test."}, {"member": "benzaldehyde", "note": "RuO₄ → its products* (C–O formed and Ru–O parted). It's taken to have no barrier, which DFT didn't test."}, {"member": "butanal", "note": "RuO₄ → RuO₃* + O*. Its top is a constrained structure, and no saddle. Somewhere on its path inhibitors have moved across the face, with no barrier calculated for that. Somewhere on its path other bonds changed too, or an inhibitor was pushed up.", "r²SCAN+rVV10": -0.29, "rev-vdW-DF2": 0.02, "optB88-vdW": -0.24}, {"member": "hexyne [3-hexyne]", "note": "RuO₄ → its products* (Ru–O parted). It's taken to have no barrier, which DFT didn't test. Somewhere on its path other bonds changed too, or an inhibitor was pushed up."}, {"member": "nPrCOOH [butanoic acid]", "note": "[C₄H₆O₂]H* + RuO₄ → [C₄H₆O₂]ORuO₂(OH)*, where the inhibitor's group is in square brackets.", "r²SCAN+rVV10": 0.1, "rev-vdW-DF2": 0.5, "optB88-vdW": 0.27}, {"member": "pyridine", "note": "RuO₄ → RuO₃* + O*. Its top is a constrained structure, and no saddle. Somewhere on its path other bonds changed too, or an inhibitor was pushed up.", "r²SCAN+rVV10": -4.55, "rev-vdW-DF2": -3.41, "optB88-vdW": -3.83}, {"member": "pyrrole", "note": "No further reaction was searched, since in the learned potential the precursor reacts freely with the face itself. The products of scission of its Ru–O bond didn't keep their bonds as DFT relaxed them."}, {"member": "tBuCOOH [pivalic acid]", "note": "RuO₄ → RuO₃* + O*. Its top is a constrained structure, and no saddle.", "r²SCAN+rVV10": 0.13, "rev-vdW-DF2": 0.7, "optB88-vdW": 0.48}, {"member": "thiophene", "note": "No further reaction was searched, since in the learned potential the precursor reacts freely with the face itself. The products of scission of its Ru–O bond didn't keep their bonds as DFT relaxed them."}]}, {"quantity": "the whole precursor's adsorption energy on the layer with one molecule missing, in eV", "methods_and_checks": ["Plane-wave PAW DFT on slabs in the DFT code. Learned potentials proposed the structures, r²SCAN+rVV10 converged them, and any other method is a single point on those. Energies have no zero-point terms. Each member has the fastest of its searched reactions, by transition-state theory at 250 °C and 10 Pa, so the sort can change along the series. A product can fall back until its by-product leaves, or until a further step uses it up, which is assumed to take a second. An H atom that splits off an arriving molecule on a metal is assumed not to return. The layer is one packing in a small periodic cell, on an ideal slab, and a missing molecule repeats in every cell. A real layer has a range of gaps, and boundaries and dirt, and can spread aside to make room. A co-reactant can also change it, as by hydrolysing a silane's remaining ligands. So these numbers don't say whether a real film grows. No barrier in a layer has been checked against a measurement. Forty cases on layers were searched again, from another seed and with twice the effort. In r²SCAN+rVV10, 76 bound states moved by 0.06 eV on average (5% of the binding), and three were lower by 0.2 to 0.9 eV. 126 reactions' tops moved by 0.15 eV (13% of their mean distance from the gas's level): 12 were lower by 0.2 to 1.3 eV, and 14 higher by 0.2 to 1.0. So the fastest rate at 250 °C moved over a hundredfold on 17 of 75 faces. Both searches share their potentials and their rules for sites, and can miss the same path. These are calculated steps on ideal slabs, and no forecast of whether or where a film grows, even where the methods agree. A rule that we built on such steps called 22 of 50 published cases of selective deposition rightly (44%), where always saying “no selectivity” gets 25."], "members": [{"member": "AcOH [acetic acid]", "r²SCAN+rVV10": -5.23, "rev-vdW-DF2": -4.29, "optB88-vdW": -4.7}, {"member": "BuNH₂ [butylamine]", "r²SCAN+rVV10": -3.57, "rev-vdW-DF2": -2.63, "optB88-vdW": -3.01}, {"member": "BuPO₃H₂ [butylphosphonic acid]", "note": "It's held by a transfer of charge, with no bond, and so this depends on its coverage.", "r²SCAN+rVV10": -1.53, "rev-vdW-DF2": -1.06, "optB88-vdW": -1.36}, {"member": "BuSH [butanethiol]", "note": "It's held by a transfer of charge, with no bond, and so this depends on its coverage.", "r²SCAN+rVV10": -0.86, "rev-vdW-DF2": -0.68, "optB88-vdW": -0.88}, {"member": "CF₃COOH [trifluoroacetic acid]", "r²SCAN+rVV10": -4.3, "rev-vdW-DF2": -3.34, "optB88-vdW": -3.78}, {"member": "EtI [iodoethane]", "note": "No sound bound state of the whole precursor was found, but a pose reacted as DFT relaxed it."}, {"member": "EtSH [ethanethiol]", "r²SCAN+rVV10": -6.78, "rev-vdW-DF2": -5.64, "optB88-vdW": -6.02}, {"member": "Et₂S [diethyl sulfide]", "note": "No sound bound state of the whole precursor was found, but a pose reacted as DFT relaxed it."}, {"member": "HCOOH [formic acid]", "r²SCAN+rVV10": -4.77, "rev-vdW-DF2": -3.78, "optB88-vdW": -4.17}, {"member": "Hhfac [hexafluoroacetylacetone (enol)]", "r²SCAN+rVV10": -7.7, "rev-vdW-DF2": -6.21, "optB88-vdW": -6.69}, {"member": "Hthd [2,2,6,6-tetramethyl-3,5-heptanedione (enol)]", "note": "No sound bound state of the whole precursor was found, but a pose reacted as DFT relaxed it."}, {"member": "IMe [1,3-dimethylimidazol-2-ylidene]", "r²SCAN+rVV10": -7.4, "rev-vdW-DF2": -6.17, "optB88-vdW": -6.66}, {"member": "MeSH [methanethiol]", "note": "No sound bound state of the whole precursor was found."}, {"member": "MeSO₃H [methanesulfonic acid]", "r²SCAN+rVV10": -4.67, "rev-vdW-DF2": -3.66, "optB88-vdW": -4.09}, {"member": "OctPO₃H₂ [octylphosphonic acid]", "r²SCAN+rVV10": -5.22, "rev-vdW-DF2": -4.02, "optB88-vdW": -4.45}, {"member": "OctSH [1-octanethiol]", "r²SCAN+rVV10": -5.81, "rev-vdW-DF2": -4.76, "optB88-vdW": -5.21}, {"member": "PhNMe₂ [N,N-dimethylaniline]", "note": "No sound bound state of the whole precursor was found, but a pose reacted as DFT relaxed it."}, {"member": "PhSH [benzenethiol]", "note": "No sound bound state of the whole precursor was found, but a pose reacted as DFT relaxed it."}, {"member": "Si(nBu)(OH)₃ [butyltrihydroxysilane]", "note": "It's held by a transfer of charge, with no bond, and so this depends on its coverage.", "r²SCAN+rVV10": -1.6, "rev-vdW-DF2": -1.1, "optB88-vdW": -1.39}, {"member": "Si(nPr)Cl₃ [trichloro(propyl)silane]", "note": "No sound bound state of the whole precursor was found, but a pose reacted as DFT relaxed it."}, {"member": "SiMe₂(NMe₂)₂ [bis(dimethylamino)dimethylsilane]", "note": "No sound bound state of the whole precursor was found, but a pose reacted as DFT relaxed it."}, {"member": "SiMe₂(nOct)(NMe₂) [(dimethylamino)dimethyl(octyl)silane]", "note": "No sound bound state of the whole precursor was found, but a pose reacted as DFT relaxed it."}, {"member": "SiPh(OMe)₃ [trimethoxy(phenyl)silane]", "note": "No sound bound state of the whole precursor was found, but a pose reacted as DFT relaxed it."}, {"member": "benzaldehyde", "note": "No sound bound state of the whole precursor was found, but a pose reacted as DFT relaxed it."}, {"member": "butanal", "r²SCAN+rVV10": -2.87, "rev-vdW-DF2": -2.04, "optB88-vdW": -2.41}, {"member": "hexyne [3-hexyne]", "note": "No sound bound state of the whole precursor was found, but a pose reacted as DFT relaxed it."}, {"member": "nPrCOOH [butanoic acid]", "r²SCAN+rVV10": -5.36, "rev-vdW-DF2": -4.13, "optB88-vdW": -4.59}, {"member": "pyridine", "r²SCAN+rVV10": -5.69, "rev-vdW-DF2": -4.6, "optB88-vdW": -5.03}, {"member": "pyrrole", "note": "No sound bound state of the whole precursor was found."}, {"member": "tBuCOOH [pivalic acid]", "r²SCAN+rVV10": -4.73, "rev-vdW-DF2": -3.55, "optB88-vdW": -3.98}, {"member": "thiophene", "r²SCAN+rVV10": -4.86, "rev-vdW-DF2": -3.99, "optB88-vdW": -4.39}]}, {"quantity": "the energy of the fastest reaction's top on the layer with one molecule missing, from the reactants, in eV", "methods_and_checks": ["Plane-wave PAW DFT on slabs in the DFT code. Learned potentials proposed the structures, r²SCAN+rVV10 converged them, and any other method is a single point on those. Energies have no zero-point terms. Each member has the fastest of its searched reactions, by transition-state theory at 250 °C and 10 Pa, so the sort can change along the series. A product can fall back until its by-product leaves, or until a further step uses it up, which is assumed to take a second. An H atom that splits off an arriving molecule on a metal is assumed not to return. The layer is one packing in a small periodic cell, on an ideal slab, and a missing molecule repeats in every cell. A real layer has a range of gaps, and boundaries and dirt, and can spread aside to make room. A co-reactant can also change it, as by hydrolysing a silane's remaining ligands. So these numbers don't say whether a real film grows. No barrier in a layer has been checked against a measurement. Forty cases on layers were searched again, from another seed and with twice the effort. In r²SCAN+rVV10, 76 bound states moved by 0.06 eV on average (5% of the binding), and three were lower by 0.2 to 0.9 eV. 126 reactions' tops moved by 0.15 eV (13% of their mean distance from the gas's level): 12 were lower by 0.2 to 1.3 eV, and 14 higher by 0.2 to 1.0. So the fastest rate at 250 °C moved over a hundredfold on 17 of 75 faces. Both searches share their potentials and their rules for sites, and can miss the same path. These are calculated steps on ideal slabs, and no forecast of whether or where a film grows, even where the methods agree. A rule that we built on such steps called 22 of 50 published cases of selective deposition rightly (44%), where always saying “no selectivity” gets 25."], "members": [{"member": "AcOH [acetic acid]", "note": "RuO₄ → RuO₃* + O*. The single point of the reaction's top lies 0.12 eV below the run that made its structure, so the two are probably in different electronic states.", "r²SCAN+rVV10": -4.47, "rev-vdW-DF2": -3.59, "optB88-vdW": -4.05}, {"member": "BuNH₂ [butylamine]", "note": "RuO₄ → its products* (Ru–O parted). It's taken to have no barrier, which DFT didn't test."}, {"member": "BuPO₃H₂ [butylphosphonic acid]", "note": "RuO₄ → RuO₃* + O*. Its top is a constrained structure, and no saddle. The single point of the reaction's top lies 0.15 eV below the run that made its structure, so the two are probably in different electronic states.", "r²SCAN+rVV10": -3.27, "rev-vdW-DF2": -2.0, "optB88-vdW": -2.58}, {"member": "BuSH [butanethiol]", "note": "RuO₄ → RuO₃* + O*. Its top is a constrained structure, and no saddle. Somewhere on its path inhibitors have moved across the face, with no barrier calculated for that.", "r²SCAN+rVV10": -0.44, "rev-vdW-DF2": -0.14, "optB88-vdW": -0.37}, {"member": "CF₃COOH [trifluoroacetic acid]", "note": "RuO₄ → RuO₃* + O*.", "r²SCAN+rVV10": -3.35, "rev-vdW-DF2": -2.35, "optB88-vdW": -2.87}, {"member": "EtI [iodoethane]", "note": "RuO₄ → RuO₃* + O*. No top was located. Somewhere on its path other bonds changed too, or an inhibitor was pushed up."}, {"member": "EtSH [ethanethiol]", "note": "RuO₄ → RuO₃* + O*. Somewhere on its path inhibitors have moved across the face, with no barrier calculated for that. Somewhere on its path other bonds changed too, or an inhibitor was pushed up.", "r²SCAN+rVV10": -5.65, "rev-vdW-DF2": -4.4, "optB88-vdW": -4.91}, {"member": "Et₂S [diethyl sulfide]", "note": "RuO₄ → RuO₃* + O*. No top was located. Somewhere on its path other bonds changed too, or an inhibitor was pushed up."}, {"member": "HCOOH [formic acid]", "note": "RuO₄ → RuO₃* + O*.", "r²SCAN+rVV10": -4.09, "rev-vdW-DF2": -3.24, "optB88-vdW": -3.68}, {"member": "HexSH [hexanethiol]", "note": "[C₆H₁₃S]* + RuO₄ → [C₆H₁₃S]ORuO₃*, where the inhibitor's group is in square brackets. Somewhere on its path other bonds changed too, or an inhibitor was pushed up.", "r²SCAN+rVV10": -4.79, "rev-vdW-DF2": -3.8, "optB88-vdW": -4.18}, {"member": "Hhfac [hexafluoroacetylacetone (enol)]", "note": "No further reaction was searched, since in the learned potential the precursor reacts freely with the face itself. The products of scission of its Ru–O bond didn't keep their bonds as DFT relaxed them."}, {"member": "Hthd [2,2,6,6-tetramethyl-3,5-heptanedione (enol)]", "note": "RuO₄ → RuO₃* + O*. Its top is a constrained structure, and no saddle. Somewhere on its path other bonds changed too, or an inhibitor was pushed up.", "rev-vdW-DF2": -6.11, "optB88-vdW": -6.64}, {"member": "IMe [1,3-dimethylimidazol-2-ylidene]", "note": "RuO₄ → RuO₃* + O*. No top was located. Somewhere on its path other bonds changed too, or an inhibitor was pushed up."}, {"member": "MeSO₃H [methanesulfonic acid]", "note": "RuO₄ → RuO₃* + O*. It rises to its products."}, {"member": "OctPO₃H₂ [octylphosphonic acid]", "note": "No further reaction was searched, since in the learned potential the precursor reacts freely with the face itself. The products of scission of its Ru–O bond didn't keep their bonds as DFT relaxed them."}, {"member": "OctSH [1-octanethiol]", "note": "RuO₄ → RuO₃* + O*. Its top is a constrained structure, and no saddle.", "r²SCAN+rVV10": -4.85, "rev-vdW-DF2": -3.61, "optB88-vdW": -4.13}, {"member": "PhNMe₂ [N,N-dimethylaniline]", "note": "RuO₄ → RuO₃* + O*. No top was located. Somewhere on its path other bonds changed too, or an inhibitor was pushed up."}, {"member": "PhSH [benzenethiol]", "note": "RuO₄ → RuO₃* + O*. No top was located. Somewhere on its path inhibitors have moved across the face, with no barrier calculated for that. Somewhere on its path other bonds changed too, or an inhibitor was pushed up."}, {"member": "Si(nPr)Cl₃ [trichloro(propyl)silane]", "note": "RuO₄ → its products* (Ru–O parted). It's taken to have no barrier, which DFT didn't test."}, {"member": "SiMe₂(NMe₂)₂ [bis(dimethylamino)dimethylsilane]", "note": "RuO₄ → RuO₃* + O*. Its top is a constrained structure, and no saddle. Somewhere on its path other bonds changed too, or an inhibitor was pushed up.", "r²SCAN+rVV10": -7.51, "rev-vdW-DF2": -6.11, "optB88-vdW": -6.61}, {"member": "SiMe₂(nOct)(NMe₂) [(dimethylamino)dimethyl(octyl)silane]", "note": "RuO₄ → RuO₃* + O*. No top was located. Somewhere on its path other bonds changed too, or an inhibitor was pushed up."}, {"member": "SiPh(OMe)₃ [trimethoxy(phenyl)silane]", "note": "RuO₄ → RuO₃* + O*. Somewhere on its path other bonds changed too, or an inhibitor was pushed up.", "r²SCAN+rVV10": -7.43, "rev-vdW-DF2": -6.05, "optB88-vdW": -6.55}, {"member": "benzaldehyde", "note": "RuO₄ → RuO₃* + O*. Its top is a constrained structure, and no saddle. Somewhere on its path other bonds changed too, or an inhibitor was pushed up.", "r²SCAN+rVV10": -7.09, "rev-vdW-DF2": -5.65, "optB88-vdW": -6.14}, {"member": "hexyne [3-hexyne]", "note": "RuO₄ → RuO₃* + O*. No top was located. Somewhere on its path other bonds changed too, or an inhibitor was pushed up."}, {"member": "nPrCOOH [butanoic acid]", "note": "No further reaction was searched, since in the learned potential the precursor reacts freely with the face itself. The products of scission of its Ru–O bond didn't keep their bonds as DFT relaxed them."}, {"member": "pyridine", "note": "RuO₄ → RuO₃* + O*.", "r²SCAN+rVV10": -5.36, "rev-vdW-DF2": -4.2, "optB88-vdW": -4.67}, {"member": "pyrrole", "note": "RuO₄ → RuO₃* + O*. Somewhere on its path inhibitors have moved across the face, with no barrier calculated for that. Somewhere on its path other bonds changed too, or an inhibitor was pushed up.", "r²SCAN+rVV10": -5.55, "rev-vdW-DF2": -4.45, "optB88-vdW": -4.85}, {"member": "tBuCOOH [pivalic acid]", "note": "RuO₄ → its products* (Ru–O parted). It's taken to have no barrier, which DFT didn't test."}, {"member": "thiophene", "note": "RuO₄ → its products* (Ru–O parted). It's taken to have no barrier, which DFT didn't test. Somewhere on its path other bonds changed too, or an inhibitor was pushed up."}]}, {"quantity": "the whole precursor's adsorption energy on the full layer, in eV", "methods_and_checks": ["Plane-wave PAW DFT on slabs in the DFT code. Learned potentials proposed the structures, r²SCAN+rVV10 converged them, and any other method is a single point on those. Energies have no zero-point terms. Each member has the fastest of its searched reactions, by transition-state theory at 250 °C and 10 Pa, so the sort can change along the series. A product can fall back until its by-product leaves, or until a further step uses it up, which is assumed to take a second. An H atom that splits off an arriving molecule on a metal is assumed not to return. The layer is one packing in a small periodic cell, on an ideal slab, and a missing molecule repeats in every cell. A real layer has a range of gaps, and boundaries and dirt, and can spread aside to make room. A co-reactant can also change it, as by hydrolysing a silane's remaining ligands. So these numbers don't say whether a real film grows. No barrier in a layer has been checked against a measurement. Forty cases on layers were searched again, from another seed and with twice the effort. In r²SCAN+rVV10, 76 bound states moved by 0.06 eV on average (5% of the binding), and three were lower by 0.2 to 0.9 eV. 126 reactions' tops moved by 0.15 eV (13% of their mean distance from the gas's level): 12 were lower by 0.2 to 1.3 eV, and 14 higher by 0.2 to 1.0. So the fastest rate at 250 °C moved over a hundredfold on 17 of 75 faces. Both searches share their potentials and their rules for sites, and can miss the same path. These are calculated steps on ideal slabs, and no forecast of whether or where a film grows, even where the methods agree. A rule that we built on such steps called 22 of 50 published cases of selective deposition rightly (44%), where always saying “no selectivity” gets 25."], "members": [{"member": "BuNH₂ [butylamine]", "r²SCAN+rVV10": -2.78, "rev-vdW-DF2": -1.86, "optB88-vdW": -2.16}, {"member": "BuSH [butanethiol]", "r²SCAN+rVV10": -0.6, "rev-vdW-DF2": -0.47, "optB88-vdW": -0.61}, {"member": "CF₃COOH [trifluoroacetic acid]", "r²SCAN+rVV10": -0.29, "rev-vdW-DF2": -0.18, "optB88-vdW": -0.31}, {"member": "EtI [iodoethane]", "note": "No sound bound state of the whole precursor was found."}, {"member": "EtSH [ethanethiol]", "note": "It's held by a transfer of charge, with no bond, and so this depends on its coverage.", "r²SCAN+rVV10": -0.72, "rev-vdW-DF2": -0.57, "optB88-vdW": -0.74}, {"member": "Et₂S [diethyl sulfide]", "r²SCAN+rVV10": -5.56, "rev-vdW-DF2": -4.5, "optB88-vdW": -4.93}, {"member": "HCOOH [formic acid]", "note": "It's held by a transfer of charge, with no bond, and so this depends on its coverage.", "r²SCAN+rVV10": -0.96, "rev-vdW-DF2": -0.74, "optB88-vdW": -0.89}, {"member": "HexSH [hexanethiol]", "r²SCAN+rVV10": -0.57, "rev-vdW-DF2": -0.43, "optB88-vdW": -0.59}, {"member": "Hthd [2,2,6,6-tetramethyl-3,5-heptanedione (enol)]", "r²SCAN+rVV10": -6.86, "rev-vdW-DF2": -5.6, "optB88-vdW": -6.11}, {"member": "IMe [1,3-dimethylimidazol-2-ylidene]", "note": "No sound bound state of the whole precursor was found."}, {"member": "MeSH [methanethiol]", "rev-vdW-DF2": -1.45, "optB88-vdW": -1.79}, {"member": "MeSO₃H [methanesulfonic acid]", "note": "It's held by a transfer of charge, with no bond, and so this depends on its coverage.", "r²SCAN+rVV10": -0.74, "rev-vdW-DF2": -0.6, "optB88-vdW": -0.75}, {"member": "OctPO₃H₂ [octylphosphonic acid]", "r²SCAN+rVV10": -5.19, "rev-vdW-DF2": -3.82, "optB88-vdW": -4.28}, {"member": "OctSH [1-octanethiol]", "r²SCAN+rVV10": -0.56, "rev-vdW-DF2": -0.42, "optB88-vdW": -0.57}, {"member": "PhNMe₂ [N,N-dimethylaniline]", "note": "No sound bound state of the whole precursor was found."}, {"member": "PhSH [benzenethiol]", "note": "No sound bound state of the whole precursor was found."}, {"member": "Si(nBu)(OH)₃ [butyltrihydroxysilane]", "r²SCAN+rVV10": -0.63, "rev-vdW-DF2": -0.48, "optB88-vdW": -0.63}, {"member": "Si(nPr)Cl₃ [trichloro(propyl)silane]", "r²SCAN+rVV10": -6.27, "rev-vdW-DF2": -5.08, "optB88-vdW": -5.48}, {"member": "SiMe₂(NMe₂)₂ [bis(dimethylamino)dimethylsilane]", "note": "No sound bound state of the whole precursor was found, but a pose reacted as DFT relaxed it."}, {"member": "SiMe₂(nOct)(NMe₂) [(dimethylamino)dimethyl(octyl)silane]", "note": "No sound bound state of the whole precursor was found, but a pose reacted as DFT relaxed it."}, {"member": "SiPh(OMe)₃ [trimethoxy(phenyl)silane]", "note": "No sound bound state of the whole precursor was found, but a pose reacted as DFT relaxed it."}, {"member": "benzaldehyde", "r²SCAN+rVV10": -6.34, "rev-vdW-DF2": -5.41, "optB88-vdW": -5.79}, {"member": "butanal", "note": "It's held by a transfer of charge, with no bond, and so this depends on its coverage.", "r²SCAN+rVV10": -1.06, "optB88-vdW": -1.11}, {"member": "hexyne [3-hexyne]", "r²SCAN+rVV10": -4.76, "rev-vdW-DF2": -3.7, "optB88-vdW": -4.1}, {"member": "nPrCOOH [butanoic acid]", "note": "It's held by a transfer of charge, with no bond, and so this depends on its coverage.", "r²SCAN+rVV10": -1.28, "rev-vdW-DF2": -0.98, "optB88-vdW": -1.21}, {"member": "pyridine", "note": "It's held by a transfer of charge, with no bond, and so this depends on its coverage.", "r²SCAN+rVV10": -1.81, "rev-vdW-DF2": -1.37, "optB88-vdW": -1.63}, {"member": "pyrrole", "r²SCAN+rVV10": -5.48, "rev-vdW-DF2": -4.41, "optB88-vdW": -4.89}, {"member": "tBuCOOH [pivalic acid]", "note": "It's held by a transfer of charge, with no bond, and so this depends on its coverage.", "r²SCAN+rVV10": -1.09, "rev-vdW-DF2": -0.89, "optB88-vdW": -1.06}, {"member": "thiophene", "r²SCAN+rVV10": -4.23, "rev-vdW-DF2": -3.28, "optB88-vdW": -3.61}]}]}